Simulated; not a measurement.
{"material": "amorphous Si₆₈Sc₁₄Mg₁₀Al₈ oxynitride with 23% N", "family": "silicate, aluminate and oxynitride glasses", "design": {"Al": 8, "Mg": 10, "Sr": 0, "La": 0, "Y": 0, "Sc": 14, "Ta": 0, "Ti": 0, "nitrogen": 23}, "nominal_atomic_percent": {"Si": 26.1, "Sc": 5.37, "Mg": 3.84, "Al": 3.07, "O": 47.45, "N": 14.17}, "method": "One small cell of this glass, which a learned potential quenched from the melt. r²SCAN in the DFT code relaxed the atoms without spin, in a cell whose volume the potential had set, and HSE06 was run on the result. A gap lies between a cell's highest filled and lowest empty levels at Γ, so tail and defect states count. The formation energy is from the elements' crystals and O₂ and N₂ molecules, with no correction. The quench is many orders of magnitude faster than any real melt's, and the glass has no hydrogen or pores, so a deposited film may be denser or lighter. This composition may crystallise, unmix or lose nitrogen when it is really melted.", "check_against_measurements": "None of these values has been checked against measurements.", "atoms_in_the_cell": {"Al": 3, "Mg": 3, "N": 11, "O": 37, "Sc": 4, "Si": 20}, "shows_crystalline_order": false, "formation_energy_ev_per_atom": -2.552, "r2scan_gap_ev": 3.32, "hse06_gap_ev": 4.471, "relaxation": {"converged": true, "steps": 7, "energy_change_ev": -0.155, "largest_force_left_ev_per_angstrom": 0.037}, "structure_from_the_learned_potential": {"cubic_cell_side_angstrom": 9.961, "positions_angstrom": {"Al": [[9.892, 0.884, 6.716], [1.857, 7.092, 1.011], [3.718, 4.168, 4.971]], "Mg": [[8.279, 7.922, 7.138], [3.04, 3.879, 9.826], [4.433, 0.6, 0.757]], "N": [[8.316, 5.836, 7.502], [2.692, 8.213, 2.264], [0.408, 4.232, 2.422], [1.982, 7.937, 9.346], [9.85, 1.711, 4.988], [4.506, 7.955, 4.376], [5.319, 9.498, 2.184], [2.175, 3.258, 4.479], [0.085, 0.194, 0.13], [5.037, 3.904, 3.669], [7.777, 0.683, 3.3]], "O": [[6.223, 5.955, 4.785], [7.705, 1.37, 0.187], [7.159, 8.009, 3.581], [7.53, 3.955, 5.476], [1.081, 9.719, 7.605], [2.583, 1.11, 0.122], [6.475, 8.178, 6.219], [4.335, 6.691, 9.206], [0.135, 4.163, 6.193], [1.828, 7.861, 4.812], [3.253, 5.751, 5.436], [4.305, 1.063, 6.661], [8.982, 6.079, 4.861], [1.852, 5.386, 0.425], [0.206, 9.348, 3.499], [5.006, 6.892, 1.83], [4.267, 9.383, 8.856], [9.22, 8.228, 8.935], [6.803, 6.118, 9.861], [8.885, 9.539, 5.85], [1.127, 1.682, 2.287], [7.224, 9.448, 8.587], [7.498, 3.727, 9.113], [7.804, 8.857, 1.21], [3.517, 7.913, 6.941], [6.284, 1.861, 7.826], [0.854, 3.011, 0.035], [9.182, 5.28, 0.232], [3.022, 3.348, 1.936], [4.773, 4.61, 0.772], [5.449, 2.269, 1.517], [0.53, 7.1, 2.302], [3.87, 2.754, 8.518], [7.476, 4.304, 2.871], [1.495, 2.116, 6.918], [4.836, 3.695, 6.246], [8.901, 1.724, 7.864]], "Sc": [[5.724, 9.649, 7.374], [7.388, 2.283, 2.097], [2.73, 1.013, 7.994], [9.045, 5.768, 2.972]], "Si": [[6.122, 7.547, 4.764], [9.126, 0.338, 4.348], [1.087, 1.437, 0.682], [0.516, 4.473, 0.766], [7.977, 5.303, 9.036], [7.655, 2.194, 8.693], [4.649, 3.563, 2.088], [8.334, 9.589, 9.827], [1.629, 3.141, 2.895], [4.351, 8.203, 2.655], [0.925, 2.886, 5.575], [6.545, 4.468, 4.26], [8.709, 5.007, 6.078], [0.706, 8.958, 9.009], [5.3, 6.147, 0.446], [1.323, 8.221, 3.301], [4.863, 2.507, 7.263], [3.482, 7.935, 8.583], [3.258, 7.33, 5.4], [6.969, 9.302, 2.547]]}}, "structure_relaxed_by_dft": {"cubic_cell_side_angstrom": 9.961, "positions_angstrom": {"Al": [[9.874, 0.851, 6.703], [1.852, 7.087, 1.022], [3.699, 4.179, 5.002]], "Mg": [[8.253, 7.929, 7.114], [3.078, 3.893, 9.829], [4.43, 0.656, 0.778]], "N": [[8.278, 5.83, 7.474], [2.674, 8.242, 2.247], [0.395, 4.169, 2.386], [1.982, 7.926, 9.35], [9.859, 1.687, 5.007], [4.472, 7.926, 4.366], [5.291, 9.529, 2.192], [2.168, 3.259, 4.483], [0.085, 0.165, 0.144], [5.015, 3.974, 3.699], [7.783, 0.723, 3.256]], "O": [[6.282, 5.992, 4.81], [7.749, 1.375, 0.203], [7.113, 8.083, 3.614], [7.515, 3.929, 5.469], [1.066, 9.7, 7.596], [2.58, 1.03, 0.1], [6.436, 8.199, 6.24], [4.346, 6.682, 9.189], [0.116, 4.13, 6.229], [1.788, 7.864, 4.798], [3.178, 5.745, 5.456], [4.328, 1.087, 6.665], [9.021, 6.005, 4.826], [1.873, 5.371, 0.439], [0.17, 9.348, 3.463], [4.999, 6.926, 1.812], [4.278, 9.36, 8.819], [9.202, 8.229, 8.933], [6.825, 6.119, 9.868], [8.863, 9.523, 5.828], [1.164, 1.656, 2.275], [7.24, 9.468, 8.595], [7.527, 3.723, 9.143], [7.771, 8.849, 1.214], [3.444, 7.905, 6.929], [6.304, 1.888, 7.837], [0.918, 2.987, 0.011], [9.231, 5.281, 0.184], [3.049, 3.321, 1.931], [4.782, 4.634, 0.787], [5.5, 2.317, 1.549], [0.522, 7.089, 2.296], [3.908, 2.695, 8.586], [7.46, 4.327, 2.884], [1.519, 2.113, 6.914], [4.776, 3.732, 6.324], [8.907, 1.727, 7.848]], "Sc": [[5.756, 9.697, 7.387], [7.475, 2.344, 2.085], [2.737, 0.999, 7.954], [9.067, 5.722, 2.956]], "Si": [[6.089, 7.574, 4.784], [9.115, 0.347, 4.333], [1.111, 1.404, 0.674], [0.537, 4.438, 0.733], [7.986, 5.298, 9.02], [7.682, 2.185, 8.706], [4.669, 3.59, 2.119], [8.348, 9.575, 9.847], [1.653, 3.111, 2.897], [4.327, 8.23, 2.654], [0.919, 2.877, 5.577], [6.539, 4.498, 4.276], [8.697, 4.974, 6.07], [0.702, 8.942, 8.999], [5.31, 6.162, 0.444], [1.301, 8.229, 3.288], [4.873, 2.515, 7.296], [3.476, 7.922, 8.564], [3.211, 7.32, 5.387], [6.935, 9.338, 2.547]]}}, "run_times": ["a learned potential's quench at 7 K/ps in LAMMPS, 4 melts to a run, 4 runs (399 to 401 atoms): 3,622 to 3,693 s each on 4 vCPUs (AMD EPYC, Intel Xeon).", "a learned potential's quench of 6 small cells in LAMMPS (78 atoms): 374 s on 4 vCPUs (AMD EPYC).", "r²SCAN relaxation, 6 runs (78 to 81 atoms): 25 to 59 s each on 16 vCPUs (Intel Xeon).", "r²SCAN single point, 6 runs (78 to 81 atoms): 7 to 13 s each on 16 vCPUs (Intel Xeon).", "HSE06 single point, 6 runs (78 to 81 atoms): 17 to 40 s each on 16 vCPUs (Intel Xeon)."]}